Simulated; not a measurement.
{"material": "Pn-3m SiC₂N₄(110) on F-43m AlP(110)", "family": "junctions of semiconductors and insulators", "design": {"substrate": "AlP", "film": "SiC2N4", "fit": 1}, "method": "One abrupt interface between two stoichiometric slabs in vacuum, at 0 K, with the film strained to the substrate. Indices are on the axes of each space group's standard setting. Each crystal was relaxed beforehand in r²SCAN+rVV10 in VASP. The learned potential PET-MAD ranked its faces and endings, and with D3 chose the arrangement, and but for magnetic metals and some other magnets set the film's thinning and inner displacements and each slab's far face, which DFT holds as they are. r²SCAN+rVV10 in our DFT code (PAW, 480 eV, dipole correction) relaxed up to 6 Å on each side of the interface, and the same atoms of each slab alone, for up to three pairs of endings. The values are those of the pair with the highest work of separation less the cost of its two cuts, which is the potential's less what the bare slabs gain in DFT. Band edges are those of the unstrained bulk crystals in HSE06, plus any spin–orbit shift from r²SCAN in VASP, lined up by the atoms' potentials in each slab's middle, and followed to the interface along any field there.", "check_against_measurements": {"summary": "The valence offsets were compared with published measurements on 103 pairs, whatever face was measured, and the conduction offsets on 40, many of them derived from measured gaps. They were 0.91 and 0.93 eV off (root mean square). Half of the valence offsets were within 0.38 eV, but 19 missed by over 1 eV, and the worst by 3.9 eV. Sorted afterwards, those with a face that is said to be made neutral by a partly filled plane, or with a warning of a field, did no better than predicting no change, and those with a gap of over 6 eV were about 1.2 eV off. The work and the dipole are unchecked. About a fifth of the library was added after this comparison: most of its magnets, ordered alloys and semimetals, every crystal of over 24 atoms, and those with Pr, Nd or a noble gas.", "properties": {"valence offset": {"bar": "missed, with a mean error in a change of 0.92 eV, against a bar of 0.35 and 1.76 for predicting no change", "least_change_taken_as_resolved": "0.95 eV"}, "conduction offset": {"bar": "missed, with a mean error in a change of 0.70 eV, against a bar of 0.35 and 1.42 for predicting no change", "least_change_taken_as_resolved": "0.95 eV"}}}, "known_limit": "Our DFT code often warns that a k-mesh, which is shifted off Γ, lacks the crystal's symmetry. For 107 bulk crystals with that warning, the HSE06 gaps were within 0.1 eV of VASP's. Its effect on the slabs is untested.", "warnings": ["Nothing tests how far the two crystals would react in time, or whether this interface could be grown. Other faces, endings or oxygen contents can give very different values."], "caution": "Some of these results are doubtful; see the notes after them.", "substrate": {"formula": "AlP", "space_group": "F-43m", "lattice_lengths_A": [5.464, 5.464, 5.464], "face": "(110)", "cells_in_the_ending": 1, "outer_planes_before_relaxing": "AlP, AlP at 1.9 Å", "on_the_relaxed_bare_face": "each element's outermost atom lies at a depth of 0.0 Å for P and 0.6 Å for Al", "hse06_gap_eV": 2.27, "r2scan_rvv10_gap_without_spin_orbit_coupling_eV": 1.86, "spin_orbit_coupling_included": false, "bare_ionisation_energy_eV": 6.29, "bare_electron_affinity_eV": 4.02}, "film": {"formula": "SiC2N4", "space_group": "Pn-3m", "lattice_lengths_A": [6.639, 6.639, 6.639], "face": "(110)", "cells_in_the_ending": 1, "outer_planes_before_relaxing": "N, C at 1.0 Å, N at 2.0 Å (the cut goes through a plane of N₂, and leaves it partly filled, with N)", "on_the_relaxed_bare_face": "each element's outermost atom lies at a depth of 0.0 Å for N, 0.0 Å for C and 0.7 Å for Si", "note": "The lattice lengths are the unstrained crystal's, and the bare levels the strained film's.", "hse06_gap_eV": 5.56, "r2scan_rvv10_gap_without_spin_orbit_coupling_eV": 4.79, "spin_orbit_coupling_included": false, "bare_ionisation_energy_eV": 7.2, "bare_electron_affinity_eV": 1.63}, "fit": "1 cell of SiC₂N₄(110) on 3 of AlP(110), with [001] along [1-1-2], in 63.3 Å² and 116 atoms; the film is strained by +0.8% and +0.8% in the plane and −0.7% along its normal", "values": {"valence_offset_eV": -1.38, "conduction_offset_eV": 1.91, "work_of_separation_J_per_m2": 0.77, "shortest_distance_across_A": 1.94, "interface_dipole_eV": -0.47, "alignment": "straddling (type I), with the lower conduction edge in AlP and the higher valence edge in AlP"}, "standard_errors": {}, "definitions": {"valence_offset_eV": "The film's valence edge less the substrate's.", "conduction_offset_eV": "The film's conduction edge less the substrate's.", "work_of_separation_J_per_m2": "The energy to part the interface into two relaxed slabs, with the film still strained.", "shortest_distance_across_A": "The shortest distance between an atom of the substrate and one of the film.", "interface_dipole_eV": "How far joining raises the film's levels against the substrate's, from where a common vacuum level puts them."}, "search": ["the learned potential PET-MAD, with D3's dispersion, relaxed 32 placings, and has a work of separation of 0.25 J/m² for this one", "AlP ends, before relaxing and in one cell of its face, in AlP, AlP at 1.9 Å", "SiC₂N₄ ends, before relaxing and in one cell of its face, in N, C at 1.0 Å, N at 2.0 Å (the cut goes through a plane of N₂, and leaves it partly filled, with N)"], "other_endings": [], "bonding": "shortest distance across 1.94 Å (N–Al, the film's atom first); contacts within 1.17 times their covalent radii and 0.7 Å of both atoms' shortest: N–Al 3.2 per nm² at 1.94–2.08 Å, Si–P 1.6 per nm² at 2.26 Å", "structure": {"cell_A": [[3.863, 5.464, 0.0], [-7.727, 5.464, 0.0], [0.0, 0.0, 51.2]], "symbols": "Al P Al P Al P Al P Al P Al P Al P Al P Al P Al P Al P Al P Al P Al P Al P Al P Al P Al P Al P Al P Al P Al P Al P Al P Al P Al P Al P Al P Al P Al P N C N Si Si C C N N N N N N C C N N Si Si C C N N N N N N C C N N Si Si C C N N N N N N C C N N Si Si C C N N N N N C N", "substrate_atoms": 60, "positions_from_the_learned_potential_A": [[-1.94, 7.79, 7.47], [-3.87, 6.69, 6.86], [-3.86, 5.47, 8.88], [-1.93, 9.56, 8.98], [-1.93, 8.18, 10.91], [-3.86, 6.81, 10.87], [-3.86, 5.46, 12.82], [-5.8, 4.1, 12.82], [-1.93, 8.2, 14.75], [-3.86, 6.83, 14.75], [-3.86, 5.46, 16.68], [-5.8, 4.1, 16.68], [-1.93, 8.2, 18.62], [-3.86, 6.83, 18.62], [-3.86, 5.45, 20.54], [-1.93, 9.54, 20.56], [-1.95, 8.23, 22.59], [-3.86, 6.85, 22.45], [-3.89, 5.07, 23.98], [-1.95, 9.45, 24.58], [-5.8, 7.79, 7.47], [-0.0, 1.22, 6.86], [-0.0, 0.0, 8.88], [1.93, 4.1, 8.98], [-5.79, 8.18, 10.91], [0.0, 1.34, 10.87], [0.0, 0.0, 12.82], [1.93, 4.1, 12.82], [1.93, 2.73, 14.75], [0.0, 1.37, 14.75], [0.0, 0.0, 16.68], [1.93, 4.1, 16.68], [1.93, 2.73, 18.62], [-0.0, 1.37, 18.62], [-3.87, 10.92, 20.55], [1.93, 4.08, 20.53], [1.91, 2.73, 22.53], [-0.0, 1.34, 22.46], [-3.89, 10.8, 24.33], [1.94, 3.93, 24.49], [-1.94, 2.33, 7.47], [-0.0, 6.69, 6.86], [-0.0, 5.47, 8.88], [-1.93, 4.1, 8.98], [-1.93, 2.72, 10.91], [0.0, 6.81, 10.87], [-0.0, 5.46, 12.82], [-1.93, 4.1, 12.82], [-1.93, 2.73, 14.75], [0.0, 6.83, 14.75], [-0.0, 5.46, 16.68], [-1.93, 4.1, 16.68], [-1.93, 2.73, 18.62], [0.0, 6.83, 18.62], [-0.0, 5.45, 20.54], [-1.93, 4.07, 20.57], [-1.92, 2.72, 22.57], [-0.02, 6.85, 22.47], [0.01, 5.05, 23.97], [-1.95, 3.98, 24.58], [-6.3, 4.57, 44.34], [-2.49, 9.52, 43.28], [-2.52, 8.99, 42.13], [-3.12, 8.07, 40.96], [-0.77, 3.18, 40.47], [1.77, 3.06, 41.04], [-2.41, 5.28, 40.82], [0.63, 3.56, 41.24], [-4.87, 8.12, 40.88], [-2.1, 4.1, 40.55], [-2.78, 6.37, 41.03], [-0.86, 1.76, 39.61], [-2.59, 8.47, 39.39], [-1.79, 1.41, 38.88], [-2.24, 9.45, 38.79], [1.21, 6.48, 38.17], [-5.79, 4.96, 38.16], [0.62, 5.7, 36.8], [-5.18, 5.73, 36.81], [-2.28, 5.71, 36.8], [1.59, 2.98, 36.81], [-3.48, 5.71, 36.81], [-1.08, 5.72, 36.8], [-5.83, 7.28, 36.8], [1.26, 4.14, 36.82], [-5.76, 4.95, 35.45], [1.22, 6.47, 35.44], [-6.13, 4.35, 34.48], [-2.28, 1.62, 34.47], [-2.65, 9.21, 33.5], [-1.93, 2.23, 33.5], [-3.24, 8.43, 32.14], [-1.32, 3.0, 32.15], [1.58, 2.98, 32.14], [-2.27, 5.72, 32.15], [0.38, 2.97, 32.15], [-4.94, 8.45, 32.14], [-1.97, 4.55, 32.14], [-2.6, 6.87, 32.16], [-1.91, 2.24, 30.74], [-2.67, 9.18, 30.71], [1.72, 6.57, 30.41], [-6.03, 4.49, 29.97], [1.47, 5.43, 30.07], [-5.6, 5.34, 29.17], [1.22, 5.02, 28.43], [-4.16, 5.75, 28.48], [-1.65, 4.79, 28.36], [-4.97, 8.1, 27.95], [-2.88, 4.74, 28.52], [-0.47, 4.74, 28.25], [-4.11, 7.22, 27.72], [1.99, 3.51, 28.18], [1.75, 6.22, 27.41], [-1.13, 0.82, 26.64], [-0.22, 0.92, 25.87]], "relaxed_positions_A": [[-1.94, 7.79, 7.47], [-3.87, 6.69, 6.86], [-3.86, 5.47, 8.88], [-1.93, 9.56, 8.98], [-1.93, 8.18, 10.91], [-3.86, 6.81, 10.87], [-3.86, 5.46, 12.82], [-5.8, 4.1, 12.82], [-1.93, 8.2, 14.75], [-3.86, 6.83, 14.75], [-3.86, 5.46, 16.68], [-5.8, 4.1, 16.68], [-1.93, 8.2, 18.62], [-3.86, 6.83, 18.62], [-3.75, 5.45, 20.51], [-1.84, 9.57, 20.64], [-1.75, 8.2, 22.61], [-3.71, 6.93, 22.37], [-3.57, 5.3, 23.96], [-1.79, 9.89, 24.64], [-5.8, 7.79, 7.47], [-0.0, 1.22, 6.86], [-0.0, 0.0, 8.88], [1.93, 4.1, 8.98], [-5.79, 8.18, 10.91], [0.0, 1.34, 10.87], [0.0, 0.0, 12.82], [1.93, 4.1, 12.82], [1.93, 2.73, 14.75], [0.0, 1.37, 14.75], [0.0, 0.0, 16.68], [1.93, 4.1, 16.68], [1.93, 2.73, 18.62], [0.0, 1.37, 18.62], [-3.82, 10.92, 20.55], [1.97, 4.11, 20.5], [2.0, 2.72, 22.4], [0.07, 1.37, 22.45], [-3.98, 10.9, 24.33], [2.15, 3.77, 24.39], [-1.94, 2.33, 7.47], [-0.0, 6.69, 6.86], [-0.0, 5.47, 8.88], [-1.93, 4.1, 8.98], [-1.93, 2.72, 10.91], [0.0, 6.81, 10.87], [0.0, 5.46, 12.82], [-1.93, 4.1, 12.82], [-1.93, 2.73, 14.75], [0.0, 6.83, 14.75], [0.0, 5.46, 16.68], [-1.93, 4.1, 16.68], [-1.93, 2.73, 18.62], [0.0, 6.83, 18.62], [0.05, 5.51, 20.6], [-1.85, 4.08, 20.56], [-1.82, 2.78, 22.55], [0.14, 6.81, 22.65], [0.24, 5.11, 24.38], [-1.81, 4.0, 24.57], [-6.66, 4.49, 43.66], [-2.85, 9.43, 42.59], [-2.87, 8.91, 41.44], [-3.48, 7.99, 40.27], [-1.12, 3.1, 39.79], [1.41, 2.98, 40.36], [-2.77, 5.2, 40.14], [0.28, 3.47, 40.56], [-5.23, 8.03, 40.19], [-2.46, 4.02, 39.87], [-3.14, 6.29, 40.34], [-1.22, 1.68, 38.93], [-2.95, 8.39, 38.71], [-2.15, 1.33, 38.19], [-2.6, 9.37, 38.1], [0.86, 6.4, 37.48], [-6.15, 4.88, 37.48], [0.26, 5.61, 36.12], [-5.54, 5.65, 36.12], [-2.64, 5.63, 36.12], [1.23, 2.9, 36.12], [-3.84, 5.62, 36.13], [-1.44, 5.63, 36.12], [-6.19, 7.2, 36.12], [0.91, 4.06, 36.13], [-6.12, 4.86, 34.77], [0.86, 6.39, 34.76], [-6.49, 4.26, 33.79], [-2.64, 1.53, 33.79], [-3.01, 9.13, 32.82], [-2.29, 2.15, 32.82], [-3.6, 8.35, 31.46], [-1.67, 2.92, 31.46], [1.22, 2.89, 31.46], [-2.63, 5.63, 31.46], [0.02, 2.89, 31.47], [-5.3, 8.36, 31.46], [-2.33, 4.47, 31.45], [-2.96, 6.79, 31.47], [-2.21, 2.11, 30.08], [-3.08, 9.18, 30.09], [1.34, 6.54, 29.55], [-6.61, 3.85, 28.95], [1.05, 5.5, 29.01], [-6.31, 4.0, 27.79], [0.33, 4.76, 27.67], [-5.29, 4.94, 26.81], [-2.51, 4.74, 27.55], [-6.23, 7.63, 27.27], [-3.69, 4.74, 27.33], [-1.34, 4.74, 27.85], [-5.66, 6.59, 27.03], [0.96, 3.2, 27.57], [0.72, 5.79, 26.28], [-1.93, 0.69, 26.13], [-0.81, 0.98, 25.84]], "largest_force_eV_per_A": 0.032}, "notes_on_the_results": {"warnings": ["The slab of SiC₂N₄ carries a field, by which its levels are put 0.25 eV higher at the interface than in its middle. The values are less sure for that.", "Alone, the slab of SiC₂N₄ has states deep in its gap, as a face that isn't fully reconstructed does. Its bare levels, the dipole and the work may therefore be far from a real surface's, and so may the line-up where the crystals hardly bond.", "The joined cell has rearranged, moving an atom of N in SiC₂N₄ by 3.0 Å, and another search could end elsewhere.", "Alone, the slab of SiC₂N₄ has rearranged, moving an atom of N by 3.8 Å. Its bare levels are that slab's, and the work is measured against it.", "In the joined cell, through much of the slab of SiC₂N₄, some distances between neighbours have changed by about 0.8 Å beyond any strain, so it may no longer have the structure that is named."]}, "run_times": ["structure search with the learned potential PET-MAD and D3 (116 atoms): 603 s on 16 vCPUs (Intel Xeon).", "r²SCAN+rVV10 potentials and edges of a bulk crystal in our DFT code, 2 runs (2 to 14 atoms): 5 to 12 s each on 16 vCPUs (AMD EPYC).", "HSE06 band edges of a bulk crystal in our DFT code, 2 runs (2 to 14 atoms): 4 to 7 s each on 16 vCPUs (AMD EPYC).", "r²SCAN+rVV10 relaxation of a slab in our DFT code, 3 runs (56 to 116 atoms): 21 to 726 s each on 16 vCPUs (AMD EPYC, Intel Xeon).", "r²SCAN+rVV10 single point of a slab in our DFT code, 3 runs (56 to 116 atoms): 20 to 67 s each on 16 vCPUs (AMD EPYC)."]}